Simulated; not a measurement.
{"formula": "Mo4MnSiB2", "space_group": "I4/mcm", "property": "Bader charges", "method": {"name": "r²SCAN, with Bader's analysis of the density", "program": "our DFT code", "known_error": "In our tests on over 100 crystals, our DFT code's and VASP's mean charges of an element differed by 0.01 e in the median, and by about 0.3 e at most, in perchlorates, where our DFT code's match a calculation with all the electrons."}, "notes": ["A Bader charge is not an oxidation state: in a salt it's usually smaller, and in an alloy it also counts how the atoms share the space.", "Our own script averages the atoms' charges, and gives any maximum of the density on a bond between two like atoms of a non-metal or metalloid to those atoms.", "Electrons between the atoms, as in an electride, count as an atom's unless the density has a maximum there.", "The remaining notes are on the crystal's structure and ground state.", "r²SCAN can give a metal moments that are too large, or that the real one lacks, and can choose the wrong order."], "caution": "The crystal's structure or ground state is in some doubt; see the notes after the results.", "structure": {"cell": {"a": 5.914, "c": 11.082}, "sites": [["Mo", "16l", 0.1688, 0.6688, 0.1364], ["Mn", "4c", 0, 0, 0], ["Si", "4a", 0, 0, 0.25], ["B", "8h", 0.3805, 0.8805, 0]], "relaxed_in": "r²SCAN", "starting_structure": "a guess, made by putting other elements into another crystal's structure, and relaxing or resizing it with learned potentials"}, "values": {"mean_charges_e": {"Mo": 0.52, "Mn": 0.54, "Si": -0.78, "B": -0.92}, "mean_basin_volumes_Å3": {"Mo": 13.9, "Mn": 9.6, "Si": 14.0, "B": 8.8}}, "ground_state": {"method": "r²SCAN", "program": "our DFT code", "energy_above_hull_meV_per_atom": 0, "magnetic_order": "antiferromagnetic"}, "notes_on_the_results": {"notes": ["The remaining notes are on the crystal's structure and ground state.", "A non-collinear magnetic order, of which none was calculated, is likely to be lower."]}, "run_times": {"this_property": ["Our DFT code, r²SCAN single point with Bader charges (32 atoms, 240 k-points, spin-polarised): 85 s on 16 vCPUs (AMD EPYC)."]}}